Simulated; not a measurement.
{"property": "ideal hydrostatic tensile strength", "host": "NbAl3", "host_structure": "D0₂₂", "load": "hydrostatic tension", "series": ["Ideal strengths of D0₂₂ NbAl3", "The ideal strength of crystals in hydrostatic tension"], "definition": "The crystal is expanded, with its atoms relaxed and its shape set so that the stress is the same in every direction. The strain is the mean linear one. The x axis is along [1 0 0]. The ideal strength is the first peak of the true stress against the engineering strain, along a path that keeps the cell's periodicity and the symmetry that the load leaves. It is an upper bound for a crystal with no defects, and real ones usually fail far below it.", "method": "r²SCAN, PBEsol and RPBE each relaxed the crystal and followed its own path, in VASP 6.6.1 (a patched build), in a cell of 4 atoms with 3,087 k-points and Methfessel–Paxton smearing of 0.2 eV. All values are from plane waves to 600 eV and the PAW datasets Nb_sv_GW and Al. Stresses were corrected for the basis's Pulay stress. An optimiser of ours relaxed whatever the load's symmetry leaves free, until what was left should change the stress by about 1% or 0.02 GPa, though a point, even the peak, can be some 6% high where the crystal is about to give way. The highest point was then nudged, within that symmetry, and relaxed again more tightly. A fall of under 2% or 0.12 GPa isn't counted as a peak. The peak is the highest calculated point, so its strain can be off by half a step, and its stress can be about 2% low. The runs had no spin, and at the highest stress a start from parallel moments found no lower state. r²SCAN's path was tested near its highest stress, and further back if it was unstable there. The test took the phonons by finite displacements (Phonopy), at the 8 wavevectors of a supercell of 32 atoms with 125 k-points, and long waves in every direction from the elastic constants under that stress. It misses instabilities at other wavevectors, and any that has healed by that strain. Wavevectors are in the conventional cell's reciprocal vectors. There is no spin–orbit coupling, zero-point motion or temperature.", "known_errors": "Values of this sort haven't been checked against measurements. In a sample of cases, a finer k-mesh with less smearing moved most peaks by under 1%, but several metals' by up to 7%. Where a curve pauses, the mesh can also decide whether that pause counts as the first peak, and so change the value severalfold. Single points in a second code, our DFT code, on the same structures gave most peak stresses within 2%, and all over 1 GPa within 6%. A metal's first slope is less certain than its peak. ", "peak_stress_GPa": {"r2SCAN": 23.4, "PBEsol": 22.8, "RPBE": 20.5}, "agreement": "The methods span 2.9 GPa, or 13% of their mean size.", "strain_at_the_peak_percent": {"r2SCAN": 16.0, "PBEsol": 16.0, "RPBE": 16.0}, "how_the_path_ends": {"r2SCAN, PBEsol and RPBE": "The stress passes through a smooth peak."}, "earlier_instability": "In r²SCAN no tested phonon or long wave is clearly unstable at a strain of 12.0%, where the stress is 97% of its highest.", "peak_stress_over_three_times_the_bulk_modulus_r2SCAN": 0.057, "unstrained_crystal": {"space_group": "I4/mmm (139)", "conventional_cell_to_which_the_indices_refer": {"r2SCAN": {"a_ang": 3.832, "c_ang": 8.572}, "PBEsol": {"a_ang": 3.825, "c_ang": 8.571}, "RPBE": {"a_ang": 3.874, "c_ang": 8.68}}, "three_times_the_bulk_modulus_from_the_elastic_constants_r2SCAN_GPa": 409, "the_same_from_a_parabola_through_the_path's_first_three_points_r2SCAN_GPa": 407, "structure_r2SCAN": {"cell_ang": [[-1.916, 1.916, 4.286], [1.916, -1.916, 4.286], [1.916, 1.916, -4.286]], "atoms_ang": ["Nb 0.000 0.000 0.000", "Al 0.000 0.000 4.286", "Al 0.000 1.916 2.143", "Al 1.916 0.000 2.143"]}}, "path_r2SCAN": {"columns": ["strain_percent", "stress_GPa", "energy_meV_per_atom", "volume_change_percent", "the_Nb–Al_bond_that_stretches_most_ang"], "rows": ["0.0 | 0.01 | 0.0 | 0.0 | 2.875", "0.8 | 3.12 | 3.8 | 2.4 | 2.898", "2.0 | 7.2 | 22.9 | 6.1 | 2.933", "4.0 | 12.6 | 86.0 | 12.5 | 2.992", "6.0 | 16.7 | 182.1 | 19.1 | 3.052", "8.0 | 19.6 | 305.1 | 26.0 | 3.111", "10.0 | 21.5 | 449.5 | 33.1 | 3.171", "12.0 | 22.7 | 610.4 | 40.5 | 3.232", "14.0 | 23.3 | 783.7 | 48.1 | 3.293", "16.0 | 23.4 | 965.6 | 56.1 | 3.354", "18.0 | 23.1 | 1153.1 | 64.2 | 3.417", "20.0 | 22.5 | 1343.1 | 72.7 | 3.48"]}, "tests_of_stability_r2SCAN": {"columns": ["strain_percent", "lowest_phonon", "stiffness_of_the_softest_long_wave_GPa"], "rows": ["12.0 | 1.72 THz at q = (0.5, 0.5, 0) | 25.3"]}, "path_PBEsol_strain_percent_and_stress_GPa": "0.0 0.0; 0.8 3.03; 2.0 7.01; 4.0 12.3; 6.0 16.2; 8.0 19.0; 10.0 20.9; 12.0 22.1; 14.0 22.7; 16.0 22.8; 18.0 22.6; 20.0 22.0", "path_RPBE_strain_percent_and_stress_GPa": "0.0 0.0; 0.8 2.77; 2.0 6.4; 4.0 11.2; 6.0 14.8; 8.0 17.3; 10.0 19.0; 12.0 20.0; 14.0 20.5; 16.0 20.5; 18.0 20.2; 20.0 19.7", "at_the_highest_stress_r2SCAN": {"space_group": "I4/mmm (139)", "stresses_xx_yy_zz_yz_xz_xy_GPa_tension_positive": [23.4, 23.4, 23.4, 0.0, 0.0, 0.0], "bonds_in_the_cell_with_their_lengths_unstrained_and_here_ang": ["8 Nb–Al: 2.87 to 3.35", "8 Al–Al: 2.87 to 3.35", "4 Nb–Al: 2.71 to 3.12", "4 Al–Al: 2.71 to 3.12"], "structure": {"cell_ang": [[-2.203, 2.203, 5.059], [2.203, -2.203, 5.059], [2.203, 2.203, -5.059]], "atoms_ang": ["Nb 0.000 0.000 0.000", "Al 0.000 0.000 5.059", "Al 0.000 2.203 2.530", "Al 2.203 0.000 2.530"]}}, "run_times": ["r²SCAN relaxation of the crystal, in VASP (4 atoms): 722 s on 16 vCPUs (Intel Xeon).", "r²SCAN relaxations along the path, in VASP, 2 runs (4 atoms): 1,045 to 1,349 s each on 16 vCPUs (AMD EPYC).", "r²SCAN single point at the peak, and a trial of moments, in VASP (4 atoms): 509 s on 16 vCPUs (Intel Xeon).", "r²SCAN phonons and stiffness of the unstrained crystal, in VASP (32 atoms): 5,126 s on 32 vCPUs (AMD EPYC).", "r²SCAN phonons and stiffness of the strained crystal, in VASP (32 atoms): 5,259 s on 32 vCPUs (AMD EPYC).", "PBEsol relaxation of the crystal, in VASP (4 atoms): 96 s on 16 vCPUs (AMD EPYC).", "PBEsol relaxations along the path, in VASP (4 atoms): 606 s on 16 vCPUs (AMD EPYC).", "RPBE relaxation of the crystal, in VASP (4 atoms): 73 s on 16 vCPUs (AMD EPYC).", "RPBE relaxations along the path, in VASP (4 atoms): 632 s on 16 vCPUs (AMD EPYC)."]}